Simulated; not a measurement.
{"property": "how strain changes a point defect's energies", "host": "monoclinic HfO2", "formula": "HfO2", "defect": "an interstitial Ni", "symbol": "Ni_i", "method": "Plane-wave PAW DFT, in a supercell of 144 sites with one k-point away from Γ, Gaussian smearing of 0.01 eV and no symmetry, at 0 K and without vibrations, dispersion or spin–orbit coupling. Each charge starts from its own lowest site, structure and spin, which a search of many sites, rebonded shapes and random moves had found in r²SCAN and HSE06, without strain. HSE06 relaxed the atoms to 0.005 eV/Å without strain, and to 0.01 at each strain of the series. DD-r²SCAN and r²SCAN each moved the atoms again, without strain. Each method has its own lattice and elastic constants, and its cutoff's middle is 510 eV in HSE06, 570 eV in DD-r²SCAN and 570 eV in r²SCAN. DD-r²SCAN is a dielectric-dependent global hybrid on r²SCAN, whose 22.0% of exact exchange is the inverse of r²SCAN's optical permittivity. Each relaxed cell was searched for lower electronic states, with an open shell's net spin held. A strained one starts from the unstrained structure and magnetic order, so another form may come lower under strain. Dipoles come from the stress less the perfect supercell's, averaged over the defect's own symmetry. Charged formation energies have Kumagai and Oba's correction, with r²SCAN's static permittivity and its slope in the strain. Their dipoles take the band edge's own slope, in place of the program's estimated offset.", "known_error": "Against measurements, and as a share of their mean size, HSE06 missed the volumes of 12 dopants in Si, Ge, GaAs and diamond by 20% on average, the pressure shifts of 16 levels in Si, Ge, GaAs and InP by 19%, and the traceless dipoles of 6 defects in Si and diamond by 26%, with every clear sign right. Most of those levels' shifts are largely the band's own. No other host was checked, and so no oxide or nitride.", "definitions": "Strain and stress are positive in tension. The conventional cell's a lies along x and its b in the plane of x and y, and tensors are listed as xx, yy, zz, yz, xz and xy. The elastic dipole is minus the formation energy's slope in the strain, with the atoms' chemical potentials fixed. The relaxation volume is that energy's slope in the pressure, where 1 Å³ is 6.24 meV/GPa. It's the crystal's change of volume at a fixed number of sites. An atom's listed neighbours are only its nearest, and may leave out bonds that are over about a tenth longer. A charged defect's values depend on where its electrons go, and have the Fermi level tied to the valence band's top unless they name the conduction band. Where a strain splits either edge, dipoles and slopes take its mean, while the series takes the highest valence state and the lowest conduction one. Under biaxial strain the crystal is a film on the named plane with a free face, and under uniaxial stress a bar along the named direction with free sides, both by linear elasticity. The values hold only for the printed form and its copies under the host's symmetry. Any form on an unlike site or along an unlike bond wasn't strained, though it can lie close in energy and have slopes of the other sign.", "notes": ["By the search it can also take the charge -2 and +3, at which it wasn't strained.", "All the methods share a supercell and k-point that needn't have the host's symmetry. Where an unpaired electron has nearly equal orbitals to choose from, that can pick one or turn the dipole.", "The series has no value for the charge +2 at any strain, since its run didn't finish."], "host_crystal": {"space_group": "P2_1/c", "a_b_c_Å": {"HSE06": [5.127, 5.174, 5.302], "DD-r²SCAN": [5.102, 5.164, 5.274], "r²SCAN": [5.113, 5.182, 5.295]}, "β_in_HSE06_degrees": 99.6, "volume_per_atom_Å3": {"HSE06": 11.56, "DD-r²SCAN": 11.42, "r²SCAN": 11.53}, "bulk_modulus_GPa": {"HSE06": 209, "DD-r²SCAN": 202, "r²SCAN": 195}, "elastic_constants_in_HSE06_GPa": {"C11": 358, "C12": 180, "C13": 107, "C15": 45, "C22": 421, "C23": 174, "C25": -9, "C33": 305, "C35": 2, "C44": 97, "C46": -11, "C55": 101, "C66": 141}, "band_gap_eV": {"HSE06": 5.72, "DD-r²SCAN": 6.59, "r²SCAN": 4.59}, "gap_under_pressure_meV_per_GPa": {"HSE06": 0.4, "DD-r²SCAN": 7.8, "r²SCAN": 5.4}, "dipole_to_add_per_unit_charge_for_the_conduction_band_in_HSE06_eV": [0.9, 1.7, -2.1, 0.0, -2.7, 0.0]}, "states": [{"charge": 2, "net_spin_μB": 0, "structure_in_HSE06": {"point_group_within_0.1_Å": "-1", "in_words": "One Ni lies between the sites, with 4 O at 1.84 to 1.85 Å and 2 Hf at 2.53 Å.", "nearest_atoms_Å": ["Ni 0.00 0.00 0.00", "O 0.01 -0.80 1.67", "O -0.01 0.80 -1.67", "O -0.46 1.60 0.78", "O 0.46 -1.60 -0.78", "Hf -1.91 0.21 1.65", "Hf 1.91 -0.21 -1.65"]}, "Bader_charges_and_volumes_in_HSE06": "Ni +1.00 e and 8.7 Å³; the perfect host's Hf +2.77 e and 9.8 Å³; the perfect host's O -1.39 e and 12.5 Å³", "elastic_dipole_eV": {"HSE06": [7.8, 9.6, 6.1, 0.3, -4.0, -1.3], "DD-r²SCAN": [6.3, 10.2, 5.2, 0.1, -4.2, -1.9], "r²SCAN": [7.8, 9.5, 4.9, 0.1, -3.5, -0.8]}, "relaxation_volume_Å3": {"HSE06": 6.1, "DD-r²SCAN": 5.5, "r²SCAN": 6.0}, "relaxation_volume_with_the_Fermi_level_at_the_conduction_band_Å3": {"HSE06": 6.2, "DD-r²SCAN": 8.0, "r²SCAN": 7.7}, "slopes_of_the_formation_energy": {"meV_per_%_of_biaxial_strain": {"(0 0 1)": {"HSE06": -131, "DD-r²SCAN": -128, "r²SCAN": -137}}, "meV_per_%_of_strain_under_uniaxial_stress": {"[1 0 0]": {"HSE06": -52, "DD-r²SCAN": -40, "r²SCAN": -54}}}}, {"charge": 1, "net_spin_μB": 1, "structure_in_HSE06": {"point_group_within_0.04_Å": "-1", "in_words": "One Ni lies between the sites, with 4 O at 1.97 to 1.99 Å and 2 Hf at 2.48 Å. The largest moments, in μB, are 0.89 on Ni.", "nearest_atoms_Å": ["Ni 0.00 0.00 0.00", "O 0.00 -0.87 1.79", "O 0.00 0.87 -1.79", "O -0.51 1.71 0.84", "O 0.51 -1.71 -0.84", "Hf -1.85 0.21 1.64", "Hf 1.85 -0.21 -1.64"]}, "Bader_charges_and_volumes_in_HSE06": "Ni +0.67 e and 9.9 Å³", "elastic_dipole_eV": {"HSE06": [7.8, 8.8, 6.1, 0.5, -4.2, -0.8], "DD-r²SCAN": [7.5, 9.1, 5.7, 0.3, -4.2, -0.8], "r²SCAN": [8.1, 8.6, 5.6, 0.4, -4.0, -0.5]}, "relaxation_volume_Å3": {"HSE06": 6.0, "DD-r²SCAN": 6.1, "r²SCAN": 6.4}, "relaxation_volume_with_the_Fermi_level_at_the_conduction_band_Å3": {"HSE06": 6.1, "DD-r²SCAN": 7.3, "r²SCAN": 7.3}, "slopes_of_the_formation_energy": {"meV_per_%_of_biaxial_strain": {"(0 0 1)": {"HSE06": -124, "DD-r²SCAN": -125, "r²SCAN": -125}}, "meV_per_%_of_strain_under_uniaxial_stress": {"[1 0 0]": {"HSE06": -56, "DD-r²SCAN": -56, "r²SCAN": -62}}}}, {"charge": 0, "net_spin_μB": 0, "structure_in_HSE06": {"point_group_within_0.1_Å": "1", "in_words": "One Ni lies between the sites, with 3 O at 1.87 to 2.04 Å and 3 Hf at 2.59 to 2.70 Å.", "nearest_atoms_Å": ["Ni 0.00 0.00 0.00", "O 0.88 1.29 -1.02", "O -1.44 -0.90 0.90", "O 1.40 -1.48 -0.06", "Hf -0.84 0.59 2.37", "Hf -0.40 -2.57 -0.31", "Hf -2.60 0.15 -0.72"]}, "Bader_charges_and_volumes_in_HSE06": "Ni +0.21 e and 10.7 Å³", "elastic_dipole_eV": {"HSE06": [5.7, 10.5, 5.1, 3.5, -0.7, -2.7], "DD-r²SCAN": [6.0, 10.7, 5.7, 3.6, -0.9, -2.8], "r²SCAN": [6.2, 10.6, 5.9, 3.2, -0.6, -2.4]}, "relaxation_volume_Å3": {"HSE06": 4.7, "DD-r²SCAN": 5.0, "r²SCAN": 5.3}, "slopes_of_the_formation_energy": {"meV_per_%_of_biaxial_strain": {"(0 0 1)": {"HSE06": -117, "DD-r²SCAN": -116, "r²SCAN": -113}}, "meV_per_%_of_strain_under_uniaxial_stress": {"[1 0 0]": {"HSE06": -13, "DD-r²SCAN": -17, "r²SCAN": -17}}}}], "levels": [{"transition": "(+2/+1)", "above_the_valence_band_eV": {"HSE06": 2.7, "DD-r²SCAN": 3.11, "r²SCAN": 2.08}, "growth_of_its_distance_from_the_valence_band_meV_per_GPa": {"HSE06": 0, "DD-r²SCAN": 3, "r²SCAN": 3}, "growth_of_its_distance_from_the_conduction_band_meV_per_GPa": {"HSE06": 1, "DD-r²SCAN": 4, "r²SCAN": 3}}, {"transition": "(+1/0)", "above_the_valence_band_eV": {"HSE06": 4.58, "DD-r²SCAN": 5.29, "r²SCAN": 3.33}, "growth_of_its_distance_from_the_valence_band_meV_per_GPa": {"HSE06": -8, "DD-r²SCAN": -7, "r²SCAN": -7}, "growth_of_its_distance_from_the_conduction_band_meV_per_GPa": {"HSE06": 9, "DD-r²SCAN": 15, "r²SCAN": 12}}], "agreement_of_the_methods": "Each of the defect's volumes and slopes has 3 methods. Of the 14 that aren't close to zero, they agree on every sign, and their range is a median 14% of the largest size. They agree on the order of the charges' volumes.", "series_in_HSE06": {"hydrostatic_pressure": {"volume_change_%": [-1.5, 0.0, 1.5], "pressure_GPa": [3.05, 0.0, -3.16], "band_gap_eV": [5.732, 5.718, 5.723], "charge_+2": {"change_in_formation_energy_meV": [null, 0, null], "the_same_at_the_conduction_band_meV": [null, 0, null], "mean_distance_from_Ni_to_its_4_nearest_O_Å": [null, 1.846, null]}, "charge_+1": {"change_in_formation_energy_meV": [115, 0, -122], "the_same_at_the_conduction_band_meV": [128, 0, -117], "mean_distance_from_Ni_to_its_4_nearest_O_Å": [1.978, 1.982, 1.987]}, "charge_0": {"change_in_formation_energy_meV": [96, 0, -90], "mean_distance_from_Ni_to_its_3_nearest_O_Å": [1.937, 1.941, 1.946]}, "(+2/+1)_above_the_valence_band_eV": [null, 2.704, null], "(+1/0)_above_the_valence_band_eV": [4.559, 4.578, 4.609]}, "biaxial_strain_on_(0 0 1)": {"strain_%": [-2.0, -1.0, 0.0, 1.0, 2.0], "stress_GPa": [-8.91, -4.41, 0.0, 4.24, 8.28], "volume_change_per_unit_strain": 1.08, "band_gap_eV": [5.882, 5.782, 5.718, 5.67, 5.63], "rise_of_the_valence_top_beyond_its_mean_slope_meV": [-37, -8, 0, -7, -28], "charge_+2": {"change_in_formation_energy_meV": [null, null, 0, null, null], "the_same_at_the_conduction_band_meV": [null, null, 0, null, null], "mean_distance_from_Ni_to_its_4_nearest_O_Å": [null, null, 1.846, null, null]}, "charge_+1": {"change_in_formation_energy_meV": [256, 125, 0, -123, -246], "the_same_at_the_conduction_band_meV": [420, 189, 0, -171, -334], "mean_distance_from_Ni_to_its_4_nearest_O_Å": [1.985, 1.983, 1.982, 1.982, 1.982]}, "charge_0": {"change_in_formation_energy_meV": [263, 123, 0, -113, -220], "mean_distance_from_Ni_to_its_3_nearest_O_Å": [1.931, 1.936, 1.941, 1.948, 1.955]}, "(+2/+1)_above_the_valence_band_eV": [null, null, 2.704, null, null], "(+1/0)_above_the_valence_band_eV": [4.585, 4.575, 4.578, 4.588, 4.603]}, "uniaxial_stress_along_[1 0 0]": {"strain_%": [-1.0, 0.0, 1.0], "stress_GPa": [-2.48, 0.0, 2.59], "volume_change_per_unit_strain": 0.49, "band_gap_eV": [5.737, 5.718, 5.7], "charge_+2": {"change_in_formation_energy_meV": [null, 0, null], "the_same_at_the_conduction_band_meV": [null, 0, null], "mean_distance_from_Ni_to_its_4_nearest_O_Å": [null, 1.846, null]}, "charge_+1": {"change_in_formation_energy_meV": [56, 0, -57], "the_same_at_the_conduction_band_meV": [74, 0, -75], "mean_distance_from_Ni_to_its_4_nearest_O_Å": [1.985, 1.982, 1.979]}, "charge_0": {"change_in_formation_energy_meV": [14, 0, -12], "mean_distance_from_Ni_to_its_3_nearest_O_Å": [1.939, 1.941, 1.944]}, "(+2/+1)_above_the_valence_band_eV": [null, 2.704, null], "(+1/0)_above_the_valence_band_eV": [4.536, 4.578, 4.622]}}, "run_times": ["HSE06 relaxation and search for lower states of the perfect supercell, in the DFT code (144 atoms): 42 s on one H200.", "HSE06 relaxation and search for lower states, in the DFT code, 3 runs (145 atoms): 1,053 to 5,560 s each on 16 vCPUs (AMD EPYC, Intel Xeon).", "HSE06 relaxations and searches for lower states under strain of the perfect supercell, in the DFT code, 2 runs (144 atoms): 76 to 92 s each on one H200.", "HSE06 relaxations and searches for lower states under strain of the perfect supercell, in the DFT code (144 atoms): 138 s on one H100.", "HSE06 relaxations and searches for lower states under strain, in the DFT code, 2 runs (145 atoms): 11,453 to 23,469 s each on 16 vCPUs (AMD EPYC, Intel Xeon).", "DD-r²SCAN relaxation and search for lower states of the perfect supercell, in the DFT code (144 atoms): 56 s on one H200.", "DD-r²SCAN relaxation and search for lower states, in the DFT code, 3 runs (145 atoms): 54 to 274 s each on one H100.", "r²SCAN relaxation and search for lower states of the perfect supercell, in the DFT code (144 atoms): 178 s on 16 vCPUs (AMD EPYC).", "r²SCAN relaxation and search for lower states, in the DFT code, 3 runs (145 atoms): 368 to 1,405 s each on 16 vCPUs (AMD EPYC 9755, Intel Xeon 6975P-C)."]}